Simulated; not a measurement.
{"formula": "MoO3", "space_group": "P-1", "property": "infrared spectrum", "method": {"name": "r²SCAN, from the harmonic vibrations at Γ and the Born charges", "program": "dft", "known_error": "In our tests of r²SCAN on 200 measured infrared and Raman lines of 41 crystals, half of the frequencies were within 1.6% and nine in ten within 7%, soft ones worst, but no intensity was compared with a measurement."}, "notes": ["By symmetry, the optical modes are 48Ag, seen in Raman spectra alone; and 45Au, seen in infrared spectra alone.", "Only a few kinds of bond are examined in naming a mode's motion, so it may also stretch others.", "The lines are at their harmonic, transverse frequencies. Stability away from Γ wasn't calculated. Intensities are areas, averaged over directions and for a mole of the formula as it's written. A relative one has the largest as 100, and is null where symmetry forbids the line. Only the main shares of the kinetic energy are given.", "The remaining notes are on the crystal's structure and ground state.", "The gap in r²SCAN is typically 20 to 30% too narrow, by our tests."], "caution": "Some of these results are doubtful; see the notes after them.", "structure": {"cell": {"a": 7.243, "b": 7.555, "c": 7.821, "alpha": 88.72, "beta": 88.91, "gamma": 88.82}, "sites": [["Mo", "2i", 0.2589, 0.0384, 0.288], ["Mo", "2i", 0.2493, 0.5331, 0.7085], ["Mo", "2i", 0.2508, 0.5419, 0.2129], ["Mo", "2i", 0.241, 0.0296, 0.7925], ["O", "2i", 0.0009, 0.9649, 0.7881], ["O", "2i", 0.0023, 0.4635, 0.2842], ["O", "2i", 0.2072, 0.0506, 0.5031], ["O", "2i", 0.2109, 0.5518, 0.9967], ["O", "2i", 0.2141, 0.2599, 0.7871], ["O", "2i", 0.2102, 0.7604, 0.2763], ["O", "2i", 0.2872, 0.2598, 0.224], ["O", "2i", 0.2891, 0.7605, 0.7133], ["O", "2i", 0.2889, 0.4838, 0.4968], ["O", "2i", 0.2917, 0.9825, 0.0032], ["O", "2i", 0.4975, 0.4634, 0.7884], ["O", "2i", 0.4993, 0.9641, 0.2924]], "relaxed_in": "r²SCAN", "starting_structure": "a guess, made by putting other elements into another crystal's structure, and relaxing or resizing it with learned potentials"}, "values": {"infrared_active_lines": 45, "strongest_line_cm-1": 583, "its_intensity_km_per_mol": 2161, "total_intensity_km_per_mol": 8271, "highest_polar_longitudinal_frequency_cm-1": 1012, "lines": [{"frequency_cm-1": 63, "symmetry": "Ag", "relative_intensity": null, "raman_active": true, "kinetic_energy": "O 62%, Mo 38%"}, {"frequency_cm-1": 76, "symmetry": "Ag", "relative_intensity": null, "raman_active": true, "kinetic_energy": "O 65%, Mo 35%"}, {"frequency_cm-1": 76, "symmetry": "Au", "relative_intensity": 0, "raman_active": false, "kinetic_energy": "O 76%, Mo 24%"}, {"frequency_cm-1": 82, "symmetry": "Au", "relative_intensity": 0, "raman_active": false, "kinetic_energy": "Mo 85%, O 15%"}, {"frequency_cm-1": 85, "symmetry": "Ag", "relative_intensity": null, "raman_active": true, "kinetic_energy": "Mo 65%, O 35%"}, {"frequency_cm-1": 92, "symmetry": "Ag", "relative_intensity": null, "raman_active": true, "kinetic_energy": "Mo 60%, O 40%"}, {"frequency_cm-1": 98, "symmetry": "Au", "relative_intensity": 0, "raman_active": false, "kinetic_energy": "Mo 57%, O 43%"}, {"frequency_cm-1": 102, "symmetry": "Ag", "relative_intensity": null, "raman_active": true, "kinetic_energy": "Mo 58%, O 42%"}, {"frequency_cm-1": 107, "symmetry": "Ag", "relative_intensity": null, "raman_active": true, "kinetic_energy": "O 50%, Mo 50%"}, {"frequency_cm-1": 118, "symmetry": "Ag", "relative_intensity": null, "raman_active": true, "kinetic_energy": "O 54%, Mo 46%"}, {"frequency_cm-1": 122, "symmetry": "Au", "relative_intensity": 2, "raman_active": false, "kinetic_energy": "O 97%"}, {"frequency_cm-1": 124, "symmetry": "Ag", "relative_intensity": null, "raman_active": true, "kinetic_energy": "O 58%, Mo 42%"}, {"frequency_cm-1": 164, "symmetry": "Au", "relative_intensity": 3, "raman_active": false, "kinetic_energy": "Mo 73%, O 27%"}, {"frequency_cm-1": 167, "symmetry": "Ag", "relative_intensity": null, "raman_active": true, "kinetic_energy": "O 55%, Mo 45%"}, {"frequency_cm-1": 171, "symmetry": "Ag", "relative_intensity": null, "raman_active": true, "kinetic_energy": "Mo 68%, O 32%"}, {"frequency_cm-1": 181, "symmetry": "Ag", "relative_intensity": null, "raman_active": true, "kinetic_energy": "O 68%, Mo 32%"}, {"frequency_cm-1": 181, "symmetry": "Au", "relative_intensity": 13, "raman_active": false, "kinetic_energy": "Mo 65%, O 35%"}, {"frequency_cm-1": 190, "symmetry": "Au", "relative_intensity": 18, "raman_active": false, "kinetic_energy": "O 56%, Mo 44%"}, {"frequency_cm-1": 190, "symmetry": "Ag", "relative_intensity": null, "raman_active": true, "kinetic_energy": "O 56%, Mo 44%"}, {"frequency_cm-1": 193, "symmetry": "Ag", "relative_intensity": null, "raman_active": true, "kinetic_energy": "Mo 59%, O 41%"}, {"frequency_cm-1": 196, "symmetry": "Au", "relative_intensity": 35, "raman_active": false, "kinetic_energy": "O 54%, Mo 46%"}, {"frequency_cm-1": 213, "symmetry": "Ag", "relative_intensity": null, "raman_active": true, "kinetic_energy": "O 54%, Mo 46%"}, {"frequency_cm-1": 216, "symmetry": "Au", "relative_intensity": 0, "raman_active": false, "kinetic_energy": "O 86%"}, {"frequency_cm-1": 225, "symmetry": "Au", "relative_intensity": 0, "raman_active": false, "kinetic_energy": "O 88%"}, {"frequency_cm-1": 226, "symmetry": "Ag", "relative_intensity": null, "raman_active": true, "kinetic_energy": "O 73%, Mo 27%"}, {"frequency_cm-1": 230, "symmetry": "Au", "relative_intensity": 0, "raman_active": false, "kinetic_energy": "O 86%"}, {"frequency_cm-1": 234, "symmetry": "Ag", "relative_intensity": null, "raman_active": true, "kinetic_energy": "O 63%, Mo 37%"}, {"frequency_cm-1": 237, "symmetry": "Au", "relative_intensity": 2, "raman_active": false, "kinetic_energy": "O 74%, Mo 26%"}, {"frequency_cm-1": 250, "symmetry": "Ag", "relative_intensity": null, "raman_active": true, "kinetic_energy": "O 85%"}, {"frequency_cm-1": 253, "symmetry": "Au", "relative_intensity": 1, "raman_active": false, "kinetic_energy": "O 76%, Mo 24%"}, {"frequency_cm-1": 257, "symmetry": "Au", "relative_intensity": 0, "raman_active": false, "kinetic_energy": "O 63%, Mo 37%"}, {"frequency_cm-1": 259, "symmetry": "Ag", "relative_intensity": null, "raman_active": true, "kinetic_energy": "O 66%, Mo 34%"}, {"frequency_cm-1": 265, "symmetry": "Au", "relative_intensity": 2, "raman_active": false, "kinetic_energy": "O 63%, Mo 37%"}, {"frequency_cm-1": 267, "symmetry": "Ag", "relative_intensity": null, "raman_active": true, "kinetic_energy": "O 89%"}, {"frequency_cm-1": 272, "symmetry": "Au", "relative_intensity": 4, "raman_active": false, "kinetic_energy": "O 83%, Mo 17%"}, {"frequency_cm-1": 275, "symmetry": "Ag", "relative_intensity": null, "raman_active": true, "kinetic_energy": "O 84%, Mo 16%"}, {"frequency_cm-1": 281, "symmetry": "Au", "relative_intensity": 7, "raman_active": false, "kinetic_energy": "O 75%, Mo 25%"}, {"frequency_cm-1": 286, "symmetry": "Au", "relative_intensity": 0, "raman_active": false, "kinetic_energy": "O 86%"}, {"frequency_cm-1": 289, "symmetry": "Ag", "relative_intensity": null, "raman_active": true, "kinetic_energy": "O 90%"}, {"frequency_cm-1": 298, "symmetry": "Au", "relative_intensity": 1, "raman_active": false, "kinetic_energy": "O 94%"}, {"frequency_cm-1": 299, "symmetry": "Ag", "relative_intensity": null, "raman_active": true, "kinetic_energy": "O 93%"}, {"frequency_cm-1": 304, "symmetry": "Au", "relative_intensity": 3, "raman_active": false, "kinetic_energy": "O 90%"}, {"frequency_cm-1": 312, "symmetry": "Ag", "relative_intensity": null, "raman_active": true, "kinetic_energy": "O 85%"}, {"frequency_cm-1": 317, "symmetry": "Au", "relative_intensity": 0, "raman_active": false, "kinetic_energy": "O 97%"}, {"frequency_cm-1": 327, "symmetry": "Ag", "relative_intensity": null, "raman_active": true, "kinetic_energy": "O 96%"}, {"frequency_cm-1": 331, "symmetry": "Au", "relative_intensity": 4, "raman_active": false, "kinetic_energy": "O 93%"}, {"frequency_cm-1": 333, "symmetry": "Ag", "relative_intensity": null, "raman_active": true, "kinetic_energy": "O 87%"}, {"frequency_cm-1": 334, "symmetry": "Ag", "relative_intensity": null, "raman_active": true, "kinetic_energy": "O 90%"}, {"frequency_cm-1": 341, "symmetry": "Au", "relative_intensity": 3, "raman_active": false, "kinetic_energy": "O 95%"}, {"frequency_cm-1": 349, "symmetry": "Au", "relative_intensity": 2, "raman_active": false, "kinetic_energy": "O 88%"}, {"frequency_cm-1": 352, "symmetry": "Ag", "relative_intensity": null, "raman_active": true, "kinetic_energy": "O 93%"}, {"frequency_cm-1": 354, "symmetry": "Au", "relative_intensity": 0, "raman_active": false, "kinetic_energy": "O 87%"}, {"frequency_cm-1": 361, "symmetry": "Au", "relative_intensity": 5, "raman_active": false, "kinetic_energy": "O 83%, Mo 17%"}, {"frequency_cm-1": 362, "symmetry": "Ag", "relative_intensity": null, "raman_active": true, "kinetic_energy": "O 90%"}, {"frequency_cm-1": 363, "symmetry": "Au", "relative_intensity": 4, "raman_active": false, "kinetic_energy": "O 82%, Mo 18%"}, {"frequency_cm-1": 368, "symmetry": "Ag", "relative_intensity": null, "raman_active": true, "kinetic_energy": "O 80%, Mo 20%"}, {"frequency_cm-1": 381, "symmetry": "Au", "relative_intensity": 0, "raman_active": false, "kinetic_energy": "O 81%, Mo 19%"}, {"frequency_cm-1": 392, "symmetry": "Au", "relative_intensity": 3, "raman_active": false, "kinetic_energy": "O 61%, Mo 39%"}, {"frequency_cm-1": 395, "symmetry": "Ag", "relative_intensity": null, "raman_active": true, "kinetic_energy": "O 70%, Mo 30%"}, {"frequency_cm-1": 399, "symmetry": "Ag", "relative_intensity": null, "raman_active": true, "kinetic_energy": "O 92%"}, {"frequency_cm-1": 411, "symmetry": "Au", "relative_intensity": 0, "raman_active": false, "kinetic_energy": "O 93%"}, {"frequency_cm-1": 412, "symmetry": "Ag", "relative_intensity": null, "raman_active": true, "kinetic_energy": "O 97%"}, {"frequency_cm-1": 420, "symmetry": "Ag", "relative_intensity": null, "raman_active": true, "kinetic_energy": "O 96%"}, {"frequency_cm-1": 436, "symmetry": "Au", "relative_intensity": 4, "raman_active": false, "kinetic_energy": "O 60%, Mo 40%"}, {"frequency_cm-1": 437, "symmetry": "Ag", "relative_intensity": null, "raman_active": true, "kinetic_energy": "O 99%"}, {"frequency_cm-1": 440, "symmetry": "Au", "relative_intensity": 2, "raman_active": false, "kinetic_energy": "O 81%, Mo 19%"}, {"frequency_cm-1": 457, "symmetry": "Au", "relative_intensity": 1, "raman_active": false, "kinetic_energy": "Mo 60%, O 40%"}, {"frequency_cm-1": 463, "symmetry": "Ag", "relative_intensity": null, "raman_active": true, "kinetic_energy": "Mo 55%, O 45%"}, {"frequency_cm-1": 477, "symmetry": "Ag", "relative_intensity": null, "raman_active": true, "kinetic_energy": "Mo 58%, O 42%"}, {"frequency_cm-1": 552, "symmetry": "Ag", "relative_intensity": null, "raman_active": true, "kinetic_energy": "O 96%", "motion": "stretches Mo–O"}, {"frequency_cm-1": 569, "symmetry": "Ag", "relative_intensity": null, "raman_active": true, "kinetic_energy": "O 98%", "motion": "stretches Mo–O"}, {"frequency_cm-1": 574, "symmetry": "Au", "relative_intensity": 5, "raman_active": false, "kinetic_energy": "O 96%", "motion": "stretches Mo–O"}, {"frequency_cm-1": 583, "symmetry": "Au", "relative_intensity": 100, "raman_active": false, "kinetic_energy": "O 98%", "motion": "stretches Mo–O"}, {"frequency_cm-1": 724, "symmetry": "Ag", "relative_intensity": null, "raman_active": true, "kinetic_energy": "O 90%", "motion": "stretches Mo–O"}, {"frequency_cm-1": 730, "symmetry": "Au", "relative_intensity": 80, "raman_active": false, "kinetic_energy": "O 90%", "motion": "stretches Mo–O"}, {"frequency_cm-1": 745, "symmetry": "Ag", "relative_intensity": null, "raman_active": true, "kinetic_energy": "O 90%", "motion": "stretches Mo–O"}, {"frequency_cm-1": 749, "symmetry": "Au", "relative_intensity": 3, "raman_active": false, "kinetic_energy": "O 90%", "motion": "stretches Mo–O"}, {"frequency_cm-1": 764, "symmetry": "Ag", "relative_intensity": null, "raman_active": true, "kinetic_energy": "O 81%, Mo 19%", "motion": "stretches Mo–O"}, {"frequency_cm-1": 783, "symmetry": "Au", "relative_intensity": 8, "raman_active": false, "kinetic_energy": "O 82%, Mo 18%", "motion": "stretches Mo–O"}, {"frequency_cm-1": 834, "symmetry": "Ag", "relative_intensity": null, "raman_active": true, "kinetic_energy": "O 85%, Mo 15%", "motion": "stretches Mo–O"}, {"frequency_cm-1": 836, "symmetry": "Au", "relative_intensity": 54, "raman_active": false, "kinetic_energy": "O 87%", "motion": "stretches Mo–O"}, {"frequency_cm-1": 837, "symmetry": "Ag", "relative_intensity": null, "raman_active": true, "kinetic_energy": "O 88%", "motion": "stretches Mo–O"}, {"frequency_cm-1": 838, "symmetry": "Au", "relative_intensity": 7, "raman_active": false, "kinetic_energy": "O 89%", "motion": "stretches Mo–O"}, {"frequency_cm-1": 854, "symmetry": "Ag", "relative_intensity": null, "raman_active": true, "kinetic_energy": "O 91%", "motion": "stretches Mo–O"}, {"frequency_cm-1": 892, "symmetry": "Au", "relative_intensity": 0, "raman_active": false, "kinetic_energy": "O 81%, Mo 19%", "motion": "stretches Mo–O"}, {"frequency_cm-1": 908, "symmetry": "Ag", "relative_intensity": null, "raman_active": true, "kinetic_energy": "O 80%, Mo 20%", "motion": "stretches Mo–O"}, {"frequency_cm-1": 944, "symmetry": "Au", "relative_intensity": 0, "raman_active": false, "kinetic_energy": "O 98%", "motion": "stretches Mo–O"}, {"frequency_cm-1": 979, "symmetry": "Ag", "relative_intensity": null, "raman_active": true, "kinetic_energy": "O 92%", "motion": "stretches Mo–O"}, {"frequency_cm-1": 998, "symmetry": "Au", "relative_intensity": 0, "raman_active": false, "kinetic_energy": "O 97%", "motion": "stretches Mo–O"}, {"frequency_cm-1": 1003, "symmetry": "Au", "relative_intensity": 0, "raman_active": false, "kinetic_energy": "O 89%", "motion": "stretches Mo–O"}, {"frequency_cm-1": 1007, "symmetry": "Ag", "relative_intensity": null, "raman_active": true, "kinetic_energy": "O 94%", "motion": "stretches Mo–O"}, {"frequency_cm-1": 1012, "symmetry": "Au", "relative_intensity": 0, "raman_active": false, "kinetic_energy": "O 93%", "motion": "stretches Mo–O"}, {"frequency_cm-1": 1028, "symmetry": "Ag", "relative_intensity": null, "raman_active": true, "kinetic_energy": "O 97%", "motion": "stretches Mo–O"}]}, "ground_state": {"method": "r²SCAN", "program": "dft", "energy_above_hull_meV_per_atom": 0, "magnetic_order": "none"}, "notes_on_the_results": {"notes": ["The second strongest line, at 730 cm⁻¹, is 80% as strong as the strongest, so a small error could make them change places.", "The Born charges, as means over directions and each element's atoms, are 7.51 for Mo and −2.50 for O. A line's dipole needn't follow from the mean Born charges, since their principal values run from 5.74 to 9.57 for Mo and from −7.38 to −0.71 for O."]}, "run_times": {"this_property": ["r²SCAN DFPT Γ-point phonons, permittivity and Born charges with their ground state (32 atoms, 36 k-points, further k-points of its own for the field's response): 1.7 min on 16 vCPUs (AMD EPYC)."]}}